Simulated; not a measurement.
{"series": "Pairs of Ga on a site of Mg with a defect on a site of O in rock-salt MgO, at the charge +1", "what_changes": "the partner", "about": "These values are gathered from the members' own records, and the series may have further members that aren't given here. A pair of members is compared in the methods that have both. The methods disagree on it if two put it in opposite orders, each by more than any stated margin, and it's otherwise too close to tell if one is within that margin. Signs are counted likewise. A percentage is null where the mean size is within the margin. Agreement between methods doesn't show that they're right.", "quantities": [{"quantity": "the relaxation volume with the Fermi level tied to the conduction band's edge, in Å³", "methods_and_checks": ["Plane-wave PAW DFT, from supercells' stresses, with each method on its own lattice. Against measurements, and as a share of their mean size, HSE06 missed the volumes of 12 dopants in Si, Ge, GaAs and diamond by 20% on average, the pressure shifts of 16 levels in Si, Ge, GaAs and InP by 19%, and the traceless dipoles of 6 defects in Si and diamond by 26%, with every clear sign right. Most of those levels' shifts are largely the band's own. No other host was checked, and so no oxide or nitride."], "members": [{"member": "N on a site of O", "HSE06": 12.5, "DD-r²SCAN": 12.4, "r²SCAN": 12.1}, {"member": "a vacancy of O", "HSE06": 11.5, "DD-r²SCAN": 11.2, "r²SCAN": 11.2}], "agreement": {"margin": 0.7, "all methods": {"on_each_member's_sign": {"agree": 2, "disagree": 0}, "on_each_pair's_order": {"agree": 1, "disagree": 0}}, "DD-r²SCAN against HSE06": {"on_each_member's_sign": {"agree": 2, "disagree": 0}, "on_each_pair's_order": {"agree": 1, "disagree": 0}, "mean_difference": -0.2, "mean_absolute_difference_as_percent_of_the_mean_size": 1.7, "mean_absolute_difference_in_changes_between_members_as_percent_of_their_mean_size": 20.0}, "r²SCAN against HSE06": {"on_each_member's_sign": {"agree": 2, "disagree": 0}, "on_each_pair's_order": {"agree": 1, "disagree": 0}, "mean_difference": -0.35, "mean_absolute_difference_as_percent_of_the_mean_size": 2.9, "mean_absolute_difference_in_changes_between_members_as_percent_of_their_mean_size": 10.0}}}]}